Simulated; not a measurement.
{"material": "P2₁/c La₂SiO₅(010) on F-43m Li₂AgSb(110)", "family": "junctions of semiconductors and insulators", "design": {"substrate": "Li2AgSb", "film": "La2SiO5", "fit": 1}, "method": "One abrupt interface between two stoichiometric slabs in vacuum, at 0 K, with the film strained to the substrate. Indices are on the axes of each space group's standard setting. Each crystal was relaxed beforehand in r²SCAN+rVV10 in VASP. The learned potential PET-MAD ranked its faces and endings, and with D3 chose the arrangement, and but for magnetic metals and some other magnets set the film's thinning and inner displacements and each slab's far face, which DFT holds as they are. r²SCAN+rVV10 in our DFT code (PAW, 480 eV, dipole correction) relaxed up to 6 Å on each side of the interface, and the same atoms of each slab alone, for up to three pairs of endings. The values are those of the pair with the highest work of separation less the cost of its two cuts, which is the potential's less what the bare slabs gain in DFT. Band edges are those of the unstrained bulk crystals in HSE06, plus any spin–orbit shift from r²SCAN in VASP, lined up by the atoms' potentials in each slab's middle, and followed to the interface along any field there.", "check_against_measurements": {"summary": "The valence offsets were compared with published measurements on 103 pairs, whatever face was measured, and the conduction offsets on 40, many of them derived from measured gaps. They were 0.91 and 0.93 eV off (root mean square). Half of the valence offsets were within 0.38 eV, but 19 missed by over 1 eV, and the worst by 3.9 eV. Sorted afterwards, those with a face that is said to be made neutral by a partly filled plane, or with a warning of a field, did no better than predicting no change, and those with a gap of over 6 eV were about 1.2 eV off. The work and the dipole are unchecked. About a fifth of the library was added after this comparison: most of its magnets, ordered alloys and semimetals, every crystal of over 24 atoms, and those with Pr, Nd or a noble gas.", "properties": {"valence offset": {"bar": "missed, with a mean error in a change of 0.92 eV, against a bar of 0.35 and 1.76 for predicting no change", "least_change_taken_as_resolved": "0.95 eV"}, "conduction offset": {"bar": "missed, with a mean error in a change of 0.70 eV, against a bar of 0.35 and 1.42 for predicting no change", "least_change_taken_as_resolved": "0.95 eV"}}}, "known_limit": "Our DFT code often warns that a k-mesh, which is shifted off Γ, lacks the crystal's symmetry. For 107 bulk crystals with that warning, the HSE06 gaps were within 0.1 eV of VASP's. Its effect on the slabs is untested.", "warnings": ["Only those faces of La₂SiO₅ that have small cells were tried, so it may have one of lower energy.", "Nothing tests how far the two crystals would react in time, or whether this interface could be grown. Other faces, endings or oxygen contents can give very different values."], "caution": "Some of these results are doubtful; see the notes after them.", "substrate": {"formula": "Li2AgSb", "space_group": "F-43m", "lattice_lengths_A": [6.583, 6.583, 6.583], "face": "(110)", "cells_in_the_ending": 1, "outer_planes_before_relaxing": "Li₂AgSb, Li₂AgSb at 2.3 Å", "on_the_relaxed_bare_face": "each element's outermost atom lies at a depth of 0.0 Å for Sb, 0.1 Å for Li and 0.5 Å for Ag", "hse06_gap_eV": 0.67, "r2scan_rvv10_gap_without_spin_orbit_coupling_eV": 0.7, "spin_orbit_coupling_included": true, "bare_ionisation_energy_eV": 3.79, "bare_electron_affinity_eV": 3.12}, "film": {"formula": "La2SiO5", "space_group": "P2_1/c", "lattice_lengths_A": [9.279, 7.502, 7.012], "face": "(010)", "cells_in_the_ending": 1, "outer_planes_before_relaxing": "O, La₂O₂ at 0.8 Å, SiO at 1.3 Å, O at 1.6 Å", "on_the_relaxed_bare_face": "each element's outermost atom lies at a depth of 0.0 Å for O, 0.9 Å for La and 1.2 Å for Si", "note": "The lattice lengths are the unstrained crystal's, and the bare levels the strained film's.", "hse06_gap_eV": 6.24, "r2scan_rvv10_gap_without_spin_orbit_coupling_eV": 5.07, "spin_orbit_coupling_included": true, "bare_ionisation_energy_eV": 6.88, "bare_electron_affinity_eV": 0.64}, "fit": "2 cells of La₂SiO₅(010) on 4 of Li₂AgSb(110), with [100] along [1-10], in 122.6 Å² and 320 atoms; the film is strained by +0.6% and −1.2% in the plane and +0.4% along its normal", "values": {"valence_offset_eV": -5.02, "conduction_offset_eV": 0.56, "work_of_separation_J_per_m2": 1.15, "shortest_distance_across_A": 1.9, "interface_dipole_eV": -1.92, "alignment": "straddling (type I), with the lower conduction edge in Li₂AgSb and the higher valence edge in Li₂AgSb"}, "standard_errors": {}, "definitions": {"valence_offset_eV": "The film's valence edge less the substrate's.", "conduction_offset_eV": "The film's conduction edge less the substrate's.", "work_of_separation_J_per_m2": "The energy to part the interface into two relaxed slabs, with the film still strained.", "shortest_distance_across_A": "The shortest distance between an atom of the substrate and one of the film.", "interface_dipole_eV": "How far joining raises the film's levels against the substrate's, from where a common vacuum level puts them."}, "search": ["the learned potential PET-MAD, with D3's dispersion, relaxed 32 placings, and has a work of separation of 1.30 J/m² for this one", "Li₂AgSb ends, before relaxing and in one cell of its face, in Li₂AgSb, Li₂AgSb at 2.3 Å", "La₂SiO₅ ends, before relaxing and in one cell of its face, in O, La₂O₂ at 0.8 Å, SiO at 1.3 Å, O at 1.6 Å"], "other_endings": [], "bonding": "shortest distance across 1.90 Å (O–Li, the film's atom first); contacts within 1.17 times their covalent radii and 0.7 Å of both atoms' shortest: O–Li 9.0 per nm² at 1.90–2.17 Å, Si–Li 0.8 per nm² at 2.52 Å, La–Sb 4.1 per nm² at 3.15–3.78 Å, La–Ag 3.3 per nm² at 3.15–3.79 Å", "structure": {"cell_A": [[-9.31, 0.0, 0.0], [-4.655, -13.166, 0.0], [0.0, 0.0, 56.0]], "symbols": "Li Li Ag Sb Li Li Ag Sb Li Li Ag Sb Li Li Ag Sb Li Li Ag Sb Li Li Ag Sb Li Li Ag Sb Li Li Ag Sb Li Li Ag Sb Li Li Ag Sb Li Li Ag Sb Li Li Ag Sb Li Li Ag Sb Li Li Ag Sb Li Li Ag Sb Li Li Ag Sb Li Li Ag Sb Li Li Ag Sb Li Li Ag Sb Li Li Ag Sb Li Li Ag Sb Li Li Ag Sb Li Li Ag Sb Li Li Ag Sb Li Li Ag Sb Li Li Ag Sb Li Li Ag Sb Li Li Ag Sb Li Li Ag Sb Li Li Ag Sb Li Li Ag Sb Li Li Ag Sb Li Li Ag Sb Li Li Ag Sb Li Li Ag Sb Li Li Ag Sb Li Li Ag Sb Li Li Ag Sb Li Li Ag Sb Li Li Ag Sb O La O O La Si O O O O Si La O O La O O La O O La Si O O O O Si La O O La O O La O O La Si O O O O Si La O O La O O La O O La Si O O O O Si La O O La O O La O O La Si O O O O Si La O O La O O La O O La Si O O O O Si La O O La O O La O O La Si O O O O Si La O O La O O La O O La Si O O O O Si La O O La O O La O O La Si O O O O Si La O O La O O La O O La Si O O O O Si La O O La O", "substrate_atoms": 160, "positions_from_the_learned_potential_A": [[-6.98, -3.06, 7.4], [-9.31, -5.08, 7.63], [-6.98, -6.8, 7.73], [-9.31, -1.64, 7.3], [-9.31, -6.71, 9.75], [-6.98, -1.76, 9.89], [-9.31, -3.21, 9.73], [-6.98, -4.89, 9.72], [-6.98, -3.29, 12.09], [-9.31, -4.94, 12.09], [-6.98, -6.58, 12.09], [-9.31, -1.65, 12.09], [-9.31, -0.0, 14.42], [-6.98, -1.65, 14.42], [-9.31, -3.29, 14.42], [-6.98, -4.94, 14.42], [-6.98, -3.29, 16.74], [-9.31, -4.94, 16.74], [-6.98, -6.58, 16.74], [-9.31, -1.65, 16.74], [-9.31, -6.58, 19.07], [-6.98, -1.65, 19.07], [-9.31, -3.29, 19.07], [-6.98, -4.94, 19.07], [-6.98, -3.29, 21.4], [-9.31, -4.94, 21.4], [-6.98, -6.58, 21.4], [-9.31, -1.65, 21.4], [-9.31, -6.58, 23.73], [-6.98, -1.65, 23.73], [-9.31, -3.29, 23.73], [-6.98, -4.94, 23.73], [-6.99, -3.2, 26.24], [-9.31, -5.26, 26.14], [-6.95, -6.56, 26.05], [-9.35, -1.56, 26.0], [-9.11, -6.08, 29.74], [-5.93, -0.89, 28.8], [-9.37, -3.45, 27.97], [-6.97, -4.95, 28.41], [-2.33, -3.06, 7.4], [-4.65, -5.08, 7.63], [-11.64, -6.8, 7.73], [-4.65, -1.64, 7.3], [-4.65, -6.71, 9.75], [-2.33, -1.76, 9.89], [-4.66, -3.21, 9.73], [-2.33, -4.89, 9.72], [-2.33, -3.29, 12.09], [-4.65, -4.94, 12.09], [-2.33, -6.58, 12.09], [-4.65, -1.65, 12.09], [-4.65, -0.0, 14.42], [-2.33, -1.65, 14.42], [-4.65, -3.29, 14.42], [-2.33, -4.94, 14.42], [-2.33, -3.29, 16.74], [-4.65, -4.94, 16.74], [-2.33, -6.58, 16.74], [-4.65, -1.65, 16.74], [-4.65, -6.58, 19.07], [-2.33, -1.65, 19.07], [-4.65, -3.29, 19.07], [-2.33, -4.94, 19.07], [-2.33, -3.29, 21.4], [-4.65, -4.94, 21.4], [-2.33, -6.58, 21.4], [-4.65, -1.65, 21.4], [-4.65, -6.58, 23.73], [-2.33, -1.65, 23.73], [-4.65, -3.29, 23.73], [-2.33, -4.94, 23.73], [-2.33, -3.31, 26.06], [-4.62, -5.25, 26.17], [-11.63, -6.72, 25.92], [-4.66, -1.58, 26.06], [-4.34, -6.7, 29.94], [-1.84, -0.49, 30.4], [-4.65, -3.57, 28.09], [-2.31, -5.12, 28.18], [-6.98, -9.64, 7.4], [-9.31, -11.66, 7.63], [-2.33, -0.22, 7.73], [-9.31, -8.23, 7.3], [-4.65, -0.13, 9.75], [-6.98, -8.34, 9.89], [-9.31, -9.8, 9.73], [-6.98, -11.47, 9.72], [-6.98, -9.87, 12.09], [-9.31, -11.52, 12.09], [-2.33, 0.0, 12.09], [-9.31, -8.23, 12.09], [-9.31, -6.58, 14.42], [-6.98, -8.23, 14.42], [-9.31, -9.87, 14.42], [-6.98, -11.52, 14.42], [-6.98, -9.87, 16.74], [-9.31, -11.52, 16.74], [-2.33, 0.0, 16.74], [-9.31, -8.23, 16.74], [-4.65, 0.0, 19.07], [-6.98, -8.23, 19.07], [-9.31, -9.87, 19.07], [-6.98, -11.52, 19.07], [-6.98, -9.87, 21.4], [-9.31, -11.52, 21.4], [-2.33, 0.0, 21.4], [-9.31, -8.23, 21.4], [-4.65, 0.0, 23.73], [-6.98, -8.23, 23.73], [-9.31, -9.87, 23.73], [-6.98, -11.52, 23.73], [-7.01, -9.96, 26.16], [-9.35, -11.86, 26.2], [-6.96, -13.04, 26.15], [-9.26, -8.16, 25.98], [-2.91, -1.49, 28.29], [-6.55, -8.01, 28.47], [-9.27, -9.98, 27.93], [-7.07, -11.48, 28.67], [-11.64, -9.64, 7.4], [-4.65, -11.66, 7.63], [-6.98, -0.22, 7.73], [-4.65, -8.23, 7.3], [-9.31, -0.13, 9.75], [-11.64, -8.34, 9.89], [-4.66, -9.8, 9.73], [-11.64, -11.47, 9.72], [-11.64, -9.87, 12.09], [-4.65, -11.52, 12.09], [-6.98, 0.0, 12.09], [-4.65, -8.23, 12.09], [-4.65, -6.58, 14.42], [-11.64, -8.23, 14.42], [-4.65, -9.87, 14.42], [-11.64, -11.52, 14.42], [-11.64, -9.87, 16.74], [-4.65, -11.52, 16.74], [-6.98, 0.0, 16.74], [-4.65, -8.23, 16.74], [0.0, 0.0, 19.07], [-11.64, -8.23, 19.07], [-4.65, -9.87, 19.07], [-11.64, -11.52, 19.07], [-11.64, -9.87, 21.4], [-4.65, -11.52, 21.4], [-6.98, 0.0, 21.4], [-4.65, -8.23, 21.4], [0.0, 0.0, 23.73], [-11.64, -8.23, 23.73], [-4.65, -9.87, 23.73], [-11.64, -11.52, 23.73], [-11.58, -9.88, 26.09], [-4.6, -11.59, 25.73], [-11.68, -13.14, 26.13], [-4.67, -8.22, 26.03], [-4.62, -12.98, 28.12], [-11.87, -8.22, 28.54], [-4.73, -10.21, 27.91], [-11.62, -11.46, 28.47], [-1.49, -0.35, 48.7], [-7.41, -11.83, 47.65], [-10.57, -7.68, 47.91], [-9.58, -10.98, 47.91], [-11.05, -12.72, 47.86], [-0.48, -0.77, 47.54], [-4.24, -0.43, 47.45], [-6.55, -9.66, 47.12], [-5.2, -12.65, 46.5], [-3.22, -8.61, 46.53], [-6.79, -8.22, 46.39], [-10.24, -9.53, 46.21], [-11.77, -11.5, 46.08], [-6.03, -1.34, 45.98], [-4.68, -10.44, 45.7], [-5.82, -8.18, 45.09], [-7.07, -11.54, 45.06], [-1.22, -0.62, 44.33], [-9.55, -11.04, 44.19], [-10.65, -8.13, 44.17], [-11.35, -12.92, 44.14], [-8.02, -11.41, 43.77], [-4.39, -11.98, 43.71], [-4.09, -9.45, 43.45], [-7.92, -12.8, 42.92], [-7.58, -10.27, 42.67], [-4.02, -10.84, 42.6], [-9.93, -9.38, 42.26], [-6.0, -0.96, 42.22], [-11.79, -11.23, 42.2], [-6.09, -8.45, 42.03], [-4.97, -10.7, 41.31], [-1.49, -0.83, 41.3], [-7.25, -11.74, 40.59], [-10.62, -7.94, 40.42], [-9.5, -10.83, 40.39], [-11.09, -12.67, 40.35], [-0.53, -0.97, 40.02], [-4.09, -0.4, 39.95], [-6.76, -9.51, 39.7], [-5.24, -12.75, 39.15], [-3.25, -8.69, 38.9], [-6.82, -8.12, 38.83], [-10.21, -9.58, 38.5], [-11.81, -11.43, 38.46], [-6.03, -1.15, 38.43], [-4.74, -10.51, 38.26], [-5.86, -8.26, 37.55], [-7.02, -11.55, 37.53], [-1.25, -0.64, 36.82], [-9.52, -11.03, 36.66], [-10.64, -8.13, 36.63], [-11.37, -12.88, 36.59], [-7.98, -11.41, 36.25], [-4.42, -11.98, 36.18], [-4.08, -9.46, 35.94], [-7.88, -12.8, 35.38], [-7.61, -10.26, 35.14], [-4.01, -10.85, 35.08], [-10.02, -9.37, 34.69], [-5.98, -0.96, 34.66], [-11.78, -11.23, 34.68], [-6.14, -8.49, 34.48], [-5.03, -10.74, 33.84], [-1.45, -0.95, 33.7], [-7.23, -11.76, 33.13], [-10.73, -7.77, 32.69], [-9.36, -10.82, 32.86], [-11.05, -12.66, 32.71], [-0.45, -0.87, 32.43], [-4.1, -0.44, 32.35], [-6.81, -9.45, 32.12], [-5.37, -12.6, 31.69], [-12.1, -8.29, 30.51], [-6.87, -8.01, 31.32], [-9.99, -9.62, 30.96], [-11.81, -10.78, 31.75], [-5.97, -1.31, 30.69], [-4.53, -10.18, 31.19], [-5.73, -8.0, 30.19], [-3.82, -6.93, 48.7], [-5.08, -5.24, 47.65], [-8.24, -1.09, 47.91], [-7.25, -4.4, 47.91], [-8.73, -6.14, 47.86], [-2.81, -7.35, 47.54], [-6.57, -7.02, 47.45], [-4.22, -3.07, 47.12], [-2.88, -6.07, 46.5], [-0.9, -2.03, 46.53], [-4.46, -1.64, 46.39], [-7.91, -2.95, 46.21], [-9.44, -4.92, 46.08], [-8.36, -7.92, 45.98], [-2.36, -3.86, 45.7], [-3.5, -1.6, 45.09], [-4.74, -4.95, 45.06], [-3.55, -7.2, 44.33], [-7.23, -4.46, 44.19], [-8.32, -1.55, 44.17], [-9.03, -6.34, 44.14], [-5.7, -4.83, 43.77], [-2.07, -5.4, 43.71], [-1.77, -2.87, 43.45], [-5.59, -6.22, 42.92], [-5.25, -3.69, 42.67], [-1.69, -4.26, 42.6], [-7.6, -2.8, 42.26], [-8.33, -7.54, 42.22], [-9.46, -4.64, 42.2], [-3.76, -1.87, 42.03], [-2.65, -4.12, 41.31], [-3.81, -7.41, 41.3], [-4.92, -5.16, 40.59], [-8.3, -1.35, 40.42], [-7.17, -4.25, 40.39], [-8.77, -6.09, 40.35], [-2.85, -7.55, 40.02], [-6.41, -6.98, 39.95], [-4.43, -2.92, 39.7], [-2.91, -6.17, 39.15], [-0.93, -2.11, 38.9], [-4.49, -1.54, 38.83], [-7.88, -3.0, 38.5], [-9.48, -4.84, 38.46], [-8.35, -7.74, 38.43], [-2.42, -3.93, 38.26], [-3.53, -1.68, 37.55], [-4.69, -4.97, 37.53], [-3.58, -7.22, 36.82], [-7.19, -4.44, 36.66], [-8.32, -1.55, 36.63], [-9.04, -6.3, 36.59], [-5.65, -4.83, 36.25], [-2.09, -5.4, 36.18], [-1.75, -2.88, 35.94], [-5.48, -6.22, 35.35], [-5.28, -3.68, 35.14], [-1.67, -4.25, 35.08], [-7.62, -2.72, 34.72], [-8.39, -7.59, 34.69], [-9.44, -4.59, 34.7], [-3.77, -1.86, 34.51], [-2.63, -4.17, 33.79], [-4.06, -8.15, 32.9], [-5.02, -5.14, 33.11], [-8.21, -1.2, 32.82], [-7.16, -4.14, 32.82], [-8.82, -6.09, 32.86], [-2.88, -7.53, 31.98], [-6.58, -6.91, 32.51], [-4.41, -2.99, 32.1], [-3.32, -6.0, 31.61], [-0.73, -1.97, 31.24], [-4.47, -1.6, 31.24], [-7.82, -3.03, 30.92], [-9.45, -4.75, 31.12], [-8.4, -7.68, 30.82], [-2.23, -3.85, 31.05], [-3.33, -1.68, 30.1]], "relaxed_positions_A": [[-6.98, -3.06, 7.4], [-9.31, -5.08, 7.63], [-6.98, -6.8, 7.73], [-9.31, -1.64, 7.3], [-9.31, -6.71, 9.75], [-6.98, -1.76, 9.89], [-9.31, -3.21, 9.73], [-6.98, -4.89, 9.72], [-6.98, -3.29, 12.09], [-9.31, -4.94, 12.09], [-6.98, -6.58, 12.09], [-9.31, -1.65, 12.09], [-9.31, 0.0, 14.42], [-6.98, -1.65, 14.42], [-9.31, -3.29, 14.42], [-6.98, -4.94, 14.42], [-6.98, -3.29, 16.74], [-9.31, -4.94, 16.74], [-6.98, -6.58, 16.74], [-9.31, -1.65, 16.74], [-9.31, -6.58, 19.07], [-6.98, -1.65, 19.07], [-9.31, -3.29, 19.07], [-6.98, -4.94, 19.07], [-6.98, -3.29, 21.4], [-9.31, -4.94, 21.4], [-6.98, -6.58, 21.4], [-9.31, -1.65, 21.4], [-9.31, -6.58, 23.73], [-6.98, -1.65, 23.73], [-9.31, -3.29, 23.73], [-6.98, -4.94, 23.73], [-6.97, -3.22, 26.26], [-9.35, -5.24, 26.09], [-6.97, -6.55, 26.04], [-9.36, -1.58, 26.07], [-9.13, -6.0, 29.72], [-5.86, -0.78, 28.86], [-9.32, -3.5, 28.01], [-6.9, -4.96, 28.48], [-2.33, -3.06, 7.4], [-4.65, -5.08, 7.63], [-11.64, -6.8, 7.73], [-4.65, -1.64, 7.3], [-4.65, -6.71, 9.75], [-2.33, -1.76, 9.89], [-4.66, -3.21, 9.73], [-2.33, -4.89, 9.72], [-2.33, -3.29, 12.09], [-4.65, -4.94, 12.09], [-2.33, -6.58, 12.09], [-4.65, -1.65, 12.09], [-4.65, 0.0, 14.42], [-2.33, -1.65, 14.42], [-4.65, -3.29, 14.42], [-2.33, -4.94, 14.42], [-2.33, -3.29, 16.74], [-4.65, -4.94, 16.74], [-2.33, -6.58, 16.74], [-4.65, -1.65, 16.74], [-4.65, -6.58, 19.07], [-2.33, -1.65, 19.07], [-4.65, -3.29, 19.07], [-2.33, -4.94, 19.07], [-2.33, -3.29, 21.4], [-4.65, -4.94, 21.4], [-2.33, -6.58, 21.4], [-4.65, -1.65, 21.4], [-4.65, -6.58, 23.73], [-2.33, -1.65, 23.73], [-4.65, -3.29, 23.73], [-2.33, -4.94, 23.73], [-2.35, -3.32, 26.08], [-4.62, -5.22, 26.11], [-11.64, -6.74, 25.9], [-4.65, -1.58, 26.1], [-4.36, -6.66, 29.94], [-1.82, -0.44, 30.43], [-4.6, -3.57, 28.1], [-2.29, -5.15, 28.2], [-6.98, -9.64, 7.4], [-9.31, -11.66, 7.63], [-2.33, -0.22, 7.73], [-9.31, -8.23, 7.3], [-4.65, -0.13, 9.75], [-6.98, -8.34, 9.89], [-9.31, -9.8, 9.73], [-6.98, -11.47, 9.72], [-6.98, -9.87, 12.09], [-9.31, -11.52, 12.09], [-2.33, 0.0, 12.09], [-9.31, -8.23, 12.09], [-9.31, -6.58, 14.42], [-6.98, -8.23, 14.42], [-9.31, -9.87, 14.42], [-6.98, -11.52, 14.42], [-6.98, -9.87, 16.74], [-9.31, -11.52, 16.74], [-2.33, 0.0, 16.74], [-9.31, -8.23, 16.74], [-4.65, 0.0, 19.07], [-6.98, -8.23, 19.07], [-9.31, -9.87, 19.07], [-6.98, -11.52, 19.07], [-6.98, -9.87, 21.4], [-9.31, -11.52, 21.4], [-2.33, 0.0, 21.4], [-9.31, -8.23, 21.4], [-4.65, 0.0, 23.73], [-6.98, -8.23, 23.73], [-9.31, -9.87, 23.73], [-6.98, -11.52, 23.73], [-7.01, -9.95, 26.14], [-9.38, -11.82, 26.07], [-6.96, -13.07, 26.09], [-9.26, -8.17, 26.05], [-2.9, -1.42, 28.32], [-6.59, -8.0, 28.5], [-9.26, -10.03, 27.96], [-7.04, -11.49, 28.65], [-11.64, -9.64, 7.4], [-4.65, -11.66, 7.63], [-6.98, -0.22, 7.73], [-4.65, -8.23, 7.3], [-9.31, -0.13, 9.75], [-11.64, -8.34, 9.89], [-4.66, -9.8, 9.73], [-11.64, -11.47, 9.72], [-11.64, -9.87, 12.09], [-4.65, -11.52, 12.09], [-6.98, 0.0, 12.09], [-4.65, -8.23, 12.09], [-4.65, -6.58, 14.42], [-11.64, -8.23, 14.42], [-4.65, -9.87, 14.42], [-11.64, -11.52, 14.42], [-11.64, -9.87, 16.74], [-4.65, -11.52, 16.74], [-6.98, 0.0, 16.74], [-4.65, -8.23, 16.74], [0.0, 0.0, 19.07], [-11.64, -8.23, 19.07], [-4.65, -9.87, 19.07], [-11.64, -11.52, 19.07], [-11.64, -9.87, 21.4], [-4.65, -11.52, 21.4], [-6.98, 0.0, 21.4], [-4.65, -8.23, 21.4], [0.0, 0.0, 23.73], [-11.64, -8.23, 23.73], [-4.65, -9.87, 23.73], [-11.64, -11.52, 23.73], [-11.6, -9.86, 26.07], [-4.59, -11.59, 25.73], [-11.69, -13.19, 26.09], [-4.69, -8.2, 26.05], [-4.6, -12.96, 28.15], [-11.88, -8.18, 28.51], [-4.73, -10.17, 27.91], [-11.64, -11.43, 28.47], [-1.49, -0.33, 48.76], [-7.41, -11.81, 47.71], [-10.57, -7.66, 47.97], [-9.58, -10.96, 47.97], [-11.06, -12.7, 47.91], [-0.48, -0.75, 47.6], [-4.24, -0.41, 47.51], [-6.55, -9.64, 47.17], [-5.21, -12.63, 46.56], [-3.23, -8.59, 46.58], [-6.79, -8.2, 46.44], [-10.24, -9.51, 46.26], [-11.77, -11.48, 46.14], [-6.03, -1.32, 46.03], [-4.69, -10.42, 45.75], [-5.82, -8.16, 45.15], [-7.07, -11.52, 45.11], [-1.23, -0.6, 44.38], [-9.55, -11.02, 44.24], [-10.65, -8.11, 44.22], [-11.36, -12.9, 44.2], [-8.02, -11.39, 43.83], [-4.4, -11.96, 43.76], [-4.1, -9.43, 43.5], [-7.92, -12.78, 42.97], [-7.58, -10.25, 42.72], [-4.02, -10.82, 42.65], [-9.93, -9.36, 42.32], [-6.01, -0.94, 42.28], [-11.79, -11.21, 42.25], [-6.09, -8.43, 42.08], [-4.98, -10.68, 41.37], [-1.49, -0.81, 41.35], [-7.25, -11.72, 40.64], [-10.63, -7.92, 40.48], [-9.5, -10.81, 40.44], [-11.1, -12.65, 40.41], [-0.53, -0.95, 40.07], [-4.09, -0.38, 40.0], [-6.76, -9.49, 39.76], [-5.24, -12.73, 39.2], [-3.26, -8.67, 38.95], [-6.82, -8.1, 38.89], [-10.21, -9.56, 38.55], [-11.81, -11.41, 38.51], [-6.03, -1.13, 38.49], [-4.74, -10.49, 38.32], [-5.86, -8.24, 37.61], [-7.02, -11.53, 37.59], [-1.25, -0.62, 36.88], [-9.52, -11.01, 36.71], [-10.65, -8.11, 36.68], [-11.37, -12.86, 36.64], [-7.98, -11.39, 36.31], [-4.42, -11.96, 36.24], [-4.08, -9.44, 35.99], [-7.87, -12.79, 35.45], [-7.61, -10.24, 35.2], [-4.0, -10.83, 35.13], [-10.01, -9.35, 34.71], [-5.98, -0.93, 34.74], [-11.77, -11.21, 34.75], [-6.12, -8.47, 34.51], [-5.03, -10.71, 33.89], [-1.46, -0.93, 33.78], [-7.23, -11.74, 33.2], [-10.74, -7.74, 32.77], [-9.36, -10.78, 32.89], [-11.05, -12.64, 32.77], [-0.46, -0.84, 32.51], [-4.1, -0.42, 32.44], [-6.79, -9.44, 32.2], [-5.39, -12.57, 31.77], [-12.15, -8.29, 30.62], [-6.88, -8.01, 31.37], [-10.04, -9.59, 30.98], [-11.85, -10.77, 31.84], [-5.97, -1.25, 30.77], [-4.55, -10.19, 31.18], [-5.74, -8.03, 30.24], [-3.82, -6.91, 48.76], [-5.08, -5.22, 47.71], [-8.25, -1.07, 47.97], [-7.26, -4.38, 47.97], [-8.73, -6.12, 47.91], [-2.81, -7.33, 47.6], [-6.57, -7.0, 47.51], [-4.22, -3.05, 47.17], [-2.88, -6.05, 46.56], [-0.9, -2.01, 46.58], [-4.46, -1.62, 46.44], [-7.91, -2.93, 46.26], [-9.45, -4.9, 46.14], [-8.36, -7.9, 46.03], [-2.36, -3.84, 45.75], [-3.5, -1.58, 45.15], [-4.74, -4.93, 45.11], [-3.55, -7.18, 44.38], [-7.23, -4.44, 44.24], [-8.32, -1.53, 44.22], [-9.03, -6.32, 44.2], [-5.7, -4.81, 43.83], [-2.07, -5.38, 43.76], [-1.77, -2.85, 43.5], [-5.59, -6.2, 42.97], [-5.25, -3.67, 42.72], [-1.69, -4.24, 42.65], [-7.61, -2.78, 42.32], [-8.33, -7.52, 42.28], [-9.46, -4.62, 42.25], [-3.76, -1.85, 42.08], [-2.65, -4.1, 41.37], [-3.81, -7.39, 41.35], [-4.93, -5.14, 40.64], [-8.3, -1.33, 40.48], [-7.17, -4.23, 40.44], [-8.77, -6.07, 40.41], [-2.86, -7.53, 40.07], [-6.42, -6.96, 40.0], [-4.43, -2.9, 39.76], [-2.92, -6.15, 39.2], [-0.93, -2.09, 38.95], [-4.49, -1.52, 38.89], [-7.88, -2.98, 38.55], [-9.48, -4.82, 38.51], [-8.36, -7.72, 38.49], [-2.42, -3.91, 38.32], [-3.53, -1.66, 37.61], [-4.69, -4.95, 37.59], [-3.58, -7.2, 36.88], [-7.19, -4.42, 36.71], [-8.32, -1.53, 36.68], [-9.05, -6.28, 36.64], [-5.65, -4.81, 36.31], [-2.09, -5.38, 36.24], [-1.75, -2.86, 35.99], [-5.47, -6.2, 35.41], [-5.28, -3.66, 35.19], [-1.67, -4.23, 35.13], [-7.62, -2.72, 34.75], [-8.41, -7.55, 34.76], [-9.43, -4.57, 34.75], [-3.77, -1.85, 34.54], [-2.64, -4.14, 33.85], [-4.07, -8.01, 33.08], [-5.01, -5.14, 33.14], [-8.22, -1.15, 32.92], [-7.17, -4.12, 32.86], [-8.83, -6.07, 32.87], [-2.91, -7.5, 32.07], [-6.59, -6.9, 32.55], [-4.41, -2.96, 32.18], [-3.3, -5.95, 31.66], [-0.73, -1.94, 31.32], [-4.46, -1.57, 31.3], [-7.82, -3.0, 30.96], [-9.45, -4.71, 31.16], [-8.41, -7.7, 30.88], [-2.24, -3.82, 31.06], [-3.33, -1.66, 30.16]], "largest_force_eV_per_A": 0.062}, "notes_on_the_results": {"warnings": ["The joined cell has rearranged, moving an atom of Li in Li₂AgSb by 2.4 Å, and another search could end elsewhere.", "The crystals have begun to react or mix, and the values include that. These atoms have lost at least half of their shortest bonds to their own crystal, and are bonded to the other: 1 Li of Li₂AgSb (from Li to O) and 1 Li of Li₂AgSb (from Ag to O)."]}, "run_times": ["structure search with the learned potential PET-MAD and D3 (320 atoms): 1,255 s on 16 vCPUs (AMD EPYC).", "r²SCAN+rVV10 potentials and edges of a bulk crystal in our DFT code, 2 runs (4 to 32 atoms): 6 to 19 s each on 16 vCPUs (AMD EPYC, Intel Xeon).", "HSE06 band edges of a bulk crystal in our DFT code (4 atoms): 9 s on 16 vCPUs (AMD EPYC).", "HSE06 band edges of a bulk crystal in our DFT code (32 atoms): 12 s on 60 vCPUs (AMD EPYC).", "r²SCAN+rVV10 relaxation of a slab in our DFT code, 3 runs (160 to 320 atoms): 90 to 1,972 s each on 16 vCPUs (AMD EPYC).", "r²SCAN+rVV10 single point of a slab in our DFT code (320 atoms): 632 s on 60 vCPUs (Intel Xeon).", "r²SCAN+rVV10 single point of a slab in our DFT code, 2 runs (160 atoms): 79 to 129 s each on 16 vCPUs (AMD EPYC)."]}